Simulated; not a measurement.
{"material": "P4₂/nmc HfO₂(001) on P4/nmm Ba₂OTe(001)", "family": "junctions of semiconductors and insulators", "design": {"substrate": "Ba2OTe", "film": "HfO2 P4_2/nmc", "fit": 1}, "method": "One abrupt interface between two stoichiometric slabs in vacuum, at 0 K, with the film strained to the substrate. Indices are on the axes of each space group's standard setting. Each crystal was relaxed beforehand in r²SCAN+rVV10 in VASP. The learned potential PET-MAD ranked its faces and endings, and with D3 chose the arrangement, and but for magnetic metals and some other magnets set the film's thinning and inner displacements and each slab's far face, which DFT holds as they are. r²SCAN+rVV10 in our DFT code (PAW, 480 eV, dipole correction) relaxed up to 6 Å on each side of the interface, and the same atoms of each slab alone, for up to three pairs of endings. The values are those of the pair with the highest work of separation less the cost of its two cuts, which is the potential's less what the bare slabs gain in DFT. Band edges are those of the unstrained bulk crystals in HSE06, plus any spin–orbit shift from r²SCAN in VASP, lined up by the atoms' potentials in each slab's middle, and followed to the interface along any field there.", "check_against_measurements": {"summary": "The valence offsets were compared with published measurements on 103 pairs, whatever face was measured, and the conduction offsets on 40, many of them derived from measured gaps. They were 0.91 and 0.93 eV off (root mean square). Half of the valence offsets were within 0.38 eV, but 19 missed by over 1 eV, and the worst by 3.9 eV. Sorted afterwards, those with a face that is said to be made neutral by a partly filled plane, or with a warning of a field, did no better than predicting no change, and those with a gap of over 6 eV were about 1.2 eV off. The work and the dipole are unchecked. About a fifth of the library was added after this comparison: most of its magnets, ordered alloys and semimetals, every crystal of over 24 atoms, and those with Pr, Nd or a noble gas.", "properties": {"valence offset": {"bar": "missed, with a mean error in a change of 0.92 eV, against a bar of 0.35 and 1.76 for predicting no change", "least_change_taken_as_resolved": "0.95 eV"}, "conduction offset": {"bar": "missed, with a mean error in a change of 0.70 eV, against a bar of 0.35 and 1.42 for predicting no change", "least_change_taken_as_resolved": "0.95 eV"}}}, "warnings": ["Nothing tests how far the two crystals would react in time, or whether this interface could be grown. Other faces, endings or oxygen contents can give very different values."], "substrate": {"formula": "Ba2OTe", "space_group": "P4/nmm", "lattice_lengths_A": [5.042, 5.042, 9.982], "face": "(001)", "cells_in_the_ending": 1, "outer_planes_before_relaxing": "Ba, Te at 0.4 Å, O at 2.4 Å", "on_the_relaxed_bare_face": "each element's outermost atom lies at a depth of 0.0 Å for Ba, 0.3 Å for Te and 2.4 Å for O", "hse06_gap_eV": 2.42, "r2scan_rvv10_gap_without_spin_orbit_coupling_eV": 2.1, "spin_orbit_coupling_included": true, "bare_ionisation_energy_eV": 4.44, "bare_electron_affinity_eV": 2.02}, "film": {"formula": "HfO2", "space_group": "P4_2/nmc", "lattice_lengths_A": [3.564, 3.564, 5.152], "face": "(001)", "cells_in_the_ending": 1, "outer_planes_before_relaxing": "O, Hf at 1.0 Å, O at 2.1 Å, O at 2.6 Å", "on_the_relaxed_bare_face": "each element's outermost atom lies at a depth of 0.0 Å for O and 0.9 Å for Hf", "note": "The lattice lengths are the unstrained crystal's, and the bare levels the strained film's.", "hse06_gap_eV": 6.3, "r2scan_rvv10_gap_without_spin_orbit_coupling_eV": 5.16, "spin_orbit_coupling_included": true, "bare_ionisation_energy_eV": 9.06, "bare_electron_affinity_eV": 2.76}, "fit": "2 cells of HfO₂(001) on 1 of Ba₂OTe(001), with [1-10] along [100], in 25.4 Å² and 58 atoms; the film is strained by +0.0% and +0.0% in the plane and +0.2% along its normal", "values": {"valence_offset_eV": -2.88, "conduction_offset_eV": 1.01, "work_of_separation_J_per_m2": 0.76, "shortest_distance_across_A": 2.82, "interface_dipole_eV": 1.75, "alignment": "straddling (type I), with the lower conduction edge in Ba₂OTe and the higher valence edge in Ba₂OTe"}, "standard_errors": {}, "definitions": {"valence_offset_eV": "The film's valence edge less the substrate's.", "conduction_offset_eV": "The film's conduction edge less the substrate's.", "work_of_separation_J_per_m2": "The energy to part the interface into two relaxed slabs, with the film still strained.", "shortest_distance_across_A": "The shortest distance between an atom of the substrate and one of the film.", "interface_dipole_eV": "How far joining raises the film's levels against the substrate's, from where a common vacuum level puts them."}, "search": ["the learned potential PET-MAD, with D3's dispersion, relaxed 32 placings, and has a work of separation of 0.82 J/m² for this one", "Ba₂OTe ends, before relaxing and in one cell of its face, in Ba, Te at 0.4 Å, O at 2.4 Å", "HfO₂ ends, before relaxing and in one cell of its face, in O, Hf at 1.0 Å, O at 2.1 Å, O at 2.6 Å"], "other_endings": [], "bonding": "shortest distance across 2.82 Å (O–Ba, the film's atom first); contacts within 1.17 times their covalent radii and 0.7 Å of both atoms' shortest: O–Ba 7.9 per nm² at 2.82–2.86 Å, Hf–Te 3.9 per nm² at 3.17 Å", "structure": {"cell_A": [[5.042, 0.0, 0.0], [0.0, 5.042, 0.0], [0.0, 0.0, 50.4]], "symbols": "Ba Te O Ba Ba O Te Ba Ba Te O Ba Ba O Te Ba O Hf O O Hf O O Hf O O Hf O O Hf O O Hf O O Hf O O Hf O O Hf O O Hf O O Hf O O Hf O O Hf O O Hf O", "substrate_atoms": 16, "positions_from_the_learned_potential_A": [[0.0, 2.52, 6.94], [2.52, 0.0, 7.26], [0.0, 2.53, 9.32], [5.04, 5.04, 10.23], [2.51, 2.52, 10.22], [2.52, 0.0, 11.1], [0.0, 2.52, 13.19], [2.52, 0.0, 13.54], [0.0, 2.52, 16.86], [2.52, 0.0, 17.21], [0.0, 2.52, 19.29], [5.02, 5.03, 20.19], [2.51, 2.51, 20.19], [2.49, 5.02, 21.01], [5.01, 2.49, 23.13], [2.5, 5.02, 23.49], [3.3, 3.65, 43.46], [4.56, 2.38, 42.52], [0.78, 3.64, 41.59], [3.3, 3.65, 40.85], [4.54, 4.92, 39.88], [0.78, 3.67, 38.88], [3.3, 3.67, 38.28], [4.55, 2.4, 37.27], [0.77, 3.66, 36.23], [3.29, 3.66, 35.73], [4.55, 4.93, 34.69], [0.77, 3.66, 33.65], [3.29, 3.67, 33.15], [4.55, 2.4, 32.11], [0.88, 3.59, 31.05], [3.45, 3.65, 30.43], [4.74, 4.77, 29.38], [1.35, 3.94, 28.55], [3.93, 3.76, 27.52], [4.96, 2.55, 26.34], [1.32, 3.94, 25.78], [0.78, 1.12, 43.46], [2.04, 4.91, 42.52], [3.3, 1.12, 41.59], [0.78, 1.13, 40.85], [2.02, 2.4, 39.88], [3.3, 1.15, 38.88], [0.78, 1.15, 38.28], [2.03, 4.93, 37.27], [3.29, 1.14, 36.23], [0.77, 1.14, 35.73], [2.03, 2.4, 34.69], [3.29, 1.14, 33.65], [0.77, 1.15, 33.15], [2.03, 4.93, 32.11], [3.15, 1.26, 31.16], [0.68, 1.12, 30.46], [2.1, 2.32, 29.58], [3.38, 1.06, 28.63], [0.95, 1.43, 27.62], [2.38, 0.03, 27.05], [3.49, 1.21, 25.84]], "relaxed_positions_A": [[0.0, 2.52, 6.94], [2.52, 0.0, 7.26], [0.0, 2.53, 9.32], [5.04, 5.04, 10.23], [2.51, 2.52, 10.22], [2.52, 0.0, 11.1], [0.0, 2.52, 13.19], [2.52, 0.0, 13.54], [0.0, 2.52, 16.86], [2.52, 0.0, 17.21], [0.0, 2.52, 19.29], [5.03, 5.04, 20.17], [2.52, 2.51, 20.17], [2.5, 5.03, 21.04], [5.03, 2.49, 23.18], [2.51, 5.03, 23.5], [3.31, 3.64, 43.48], [4.56, 2.38, 42.54], [0.79, 3.63, 41.6], [3.31, 3.64, 40.87], [4.55, 4.91, 39.9], [0.78, 3.66, 38.9], [3.31, 3.66, 38.3], [4.56, 2.39, 37.29], [0.78, 3.65, 36.25], [3.3, 3.66, 35.74], [4.56, 4.92, 34.71], [0.78, 3.66, 33.67], [3.3, 3.66, 33.16], [4.56, 2.39, 32.13], [0.88, 3.59, 31.09], [3.46, 3.65, 30.47], [4.74, 4.77, 29.4], [1.37, 3.97, 28.61], [3.94, 3.77, 27.56], [4.97, 2.56, 26.35], [1.33, 3.97, 25.84], [0.78, 1.11, 43.48], [2.04, 4.9, 42.54], [3.31, 1.11, 41.6], [0.79, 1.12, 40.87], [2.03, 2.39, 39.9], [3.3, 1.14, 38.9], [0.78, 1.14, 38.3], [2.04, 4.92, 37.29], [3.3, 1.13, 36.25], [0.78, 1.13, 35.74], [2.04, 2.4, 34.71], [3.3, 1.13, 33.67], [0.78, 1.14, 33.16], [2.04, 4.92, 32.13], [3.15, 1.25, 31.19], [0.68, 1.13, 30.49], [2.09, 2.32, 29.6], [3.39, 1.07, 28.67], [0.97, 1.46, 27.65], [2.4, 0.05, 27.08], [3.49, 1.22, 25.88]], "largest_force_eV_per_A": 0.048}, "run_times": ["structure search with the learned potential PET-MAD and D3 (58 atoms): 149 s on 16 vCPUs (Intel Xeon).", "r²SCAN+rVV10 potentials and edges of a bulk crystal in our DFT code, 2 runs (6 to 8 atoms): 4 to 6 s each on 16 vCPUs (AMD EPYC).", "HSE06 band edges of a bulk crystal in our DFT code, 2 runs (6 to 8 atoms): 7 to 8 s each on 16 vCPUs (AMD EPYC).", "r²SCAN+rVV10 relaxation of a slab in our DFT code, 3 runs (16 to 58 atoms): 25 to 493 s each on 16 vCPUs (Intel Xeon).", "r²SCAN+rVV10 single point of a slab in our DFT code, 3 runs (16 to 58 atoms): 17 to 148 s each on 16 vCPUs (Intel Xeon)."]}